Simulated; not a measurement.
{"formula": "Gd3BS6", "space_group": "Cmc2_1", "property": "magnetic ordering temperature, exchange couplings and magnons", "method": {"name": "r²SCAN fit to collinear orders' energies, with a classical Monte Carlo", "program": "The DFT code and UppASD 6.0.2", "known_error": "Our tests had too few crystals with such spins to give its error."}, "notes": ["These values belong to the calculated collinear order, which may well not be the real one, and another order would have others.", "The couplings are from the energies of collinear orders, with the relaxed crystal held. 22 runs were made, in cells of up to 40 atoms. The k-meshes have 12 to 24 points.", "The Curie–Weiss temperature is much rougher than an ordering temperature, and can have the wrong sign where couplings compete.", "A coupling's neighbours are the number of such pairs that an atom of its first site has, on average.", "With the same couplings, quantum spins S would have mean-field and Curie–Weiss temperatures (S + 1)/S times as large as these classical ones.", "The model leaves out the spins' dipolar energy, which matters where they order at a few kelvin.", "An element's sites are numbered as they come in the structure.", "The remaining notes are on the crystal's structure and ground state.", "The gap in r²SCAN is typically 20 to 30% too narrow, by our tests.", "r²SCAN can choose the wrong magnetic order, or give one to a crystal that really has none."], "caution": "Some of these results are doubtful; see the notes after them.", "structure": {"cell": {"a": 10.679, "b": 13.131, "c": 6.307}, "sites": [["Gd", "4a", 0, 0.1029, 0], ["Gd", "8b", 0.1829, 0.398, 0.0885], ["B", "4a", 0, 0.3045, 0.6382], ["S", "4a", 0, 0.2917, 0.3291], ["S", "4a", 0, 0.4452, 0.7504], ["S", "8b", 0.1617, 0.0277, 0.296], ["S", "8b", 0.1477, 0.2438, 0.7704]], "relaxed_in": "r²SCAN", "starting_structure": "a guess, made by putting other elements into a known structure and scaling its cell"}, "values": {"neel_temperature_K": 3.0, "mean_field_temperature_K": 5.2, "curie_weiss_temperature_K": -6.0, "model_keeps_the_order": null, "magnon_bandwidth_meV": null, "mean_spins_with_what_they_induce_μB": {"Gd1": 7.0, "Gd2": 7.0}, "chief_couplings": [{"pair": "Gd2–Gd2", "distance_Å": 4.14, "neighbours": 2, "spins": "opposed", "J_meV": -0.24}, {"pair": "Gd2–Gd2", "distance_Å": 5.21, "neighbours": 2, "spins": "parallel", "J_meV": 0.1}, {"pair": "Gd2–Gd2", "distance_Å": 5.69, "neighbours": 2, "spins": "opposed", "J_meV": -0.22}, {"pair": "Gd2–Gd2", "distance_Å": 6.77, "neighbours": 1, "spins": "parallel", "J_meV": -0.09}, {"pair": "Gd1–Gd1", "distance_Å": 4.15, "neighbours": 2, "spins": "opposed", "J_meV": -0.36}, {"pair": "Gd1–Gd2", "distance_Å": 4.27, "neighbours": 2, "spins": "opposed", "J_meV": -0.21}, {"pair": "Gd1–Gd2", "distance_Å": 4.37, "neighbours": 2, "spins": "opposed", "J_meV": -0.28}, {"pair": "Gd1–Gd2", "distance_Å": 4.37, "neighbours": 2, "spins": "parallel", "J_meV": -0.14}, {"pair": "Gd1–Gd2", "distance_Å": 5.02, "neighbours": 2, "spins": "opposed", "J_meV": 0.04}]}, "ground_state": {"method": "r²SCAN", "program": "dft", "energy_above_hull_meV_per_atom": 43, "magnetic_order": "antiferromagnetic"}, "notes_on_the_results": {"notes": ["They are fitted to E = −Σ J e·e over pairs of unit vectors, so a positive J favours parallel spins. There are 16 couplings, out to 7.3 Å, which take in those of longer bonds. Of the couplings, 7 are too small to tell from none, and taken as none. The fit has no separate term for 3 bonds within that reach, the shortest at 7.31 Å, so their couplings are either missing or taken in by others. The fit misses the energies by 0.02 meV per spin, where those energies span 1.5 meV per spin. So large a misfit could hide weak couplings that matter, so the results are rough.", "All of one atom's couplings add up to: Gd1 +1.32, Gd2 +1.33 meV. In such a sum each counts as positive where it favours this order. In the model, parallel spins lie 1.4 meV per spin above this order, with the structure held.", "Cooled in UppASD, the model ends in a spiral or canted state, 0.01 meV per spin below this order. That gain is 1.0% of the cooled state's energy. In that state the Gd1–Gd2 pairs at 4.27 Å that are opposed in this order have a mean cosine of −0.67, and the Gd2–Gd2 pairs at 6.77 Å that are parallel in this order have a mean cosine of −0.10. The gain is under twice what the fit misses its own energies by, so it doesn't show which state is really lower.", "In a classical Monte Carlo (UppASD) the cooled state orders at 3.0 K, against 5.2 K in mean field. That state isn't the collinear order that was calculated, but is nearly level with it and has no net moment either, so its temperatures are taken for the crystal's."]}, "run_times": {"this_property": ["r²SCAN single point, 16 runs (spin-polarised): from 14 s to 55 s (both of those: 40 atoms, 12 k-points) on 16 vCPUs, summing to 7.2 min.", "r²SCAN single point, 6 runs (20 atoms, 24 k-points, spin-polarised): 39 to 50 s each on 4 vCPUs (Intel Xeon), summing to 4.5 min.", "UppASD, classical Heisenberg Monte Carlo temperature scan with the model's ground state (12 spins and 64 couplings per cell, supercells of some thousands of spins): 51 s on 16 vCPUs (AMD EPYC).", "Together these used 2.4 vCPU-hours."]}}